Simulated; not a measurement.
{"material": "Pnnm NiSb₂(010) on P-3m1 Mg₃Nb₆O₁₁(11-20)", "family": "metals on semiconductors and insulators", "design": {"substrate": "Mg3Nb6O11", "film": "NiSb2", "fit": 1}, "method": "One abrupt interface between two stoichiometric slabs in vacuum, at 0 K, with the film strained to the substrate. Indices are on the axes of each space group's standard setting. Each crystal was relaxed beforehand in r²SCAN+rVV10 in VASP. The learned potential PET-MAD ranked its faces and endings, and with D3 chose the arrangement, and but for magnetic metals and some other magnets set the film's thinning and inner displacements and each slab's far face, which DFT holds as they are. r²SCAN+rVV10 in our DFT code (PAW, 480 eV, dipole correction) relaxed up to 6 Å on each side of the interface, and the same atoms of each slab alone, for up to three pairs of endings. The values are those of the pair with the highest work of separation less the cost of its two cuts, which is the potential's less what the bare slabs gain in DFT. Band edges are those of the unstrained bulk crystals in HSE06, plus any spin–orbit shift from r²SCAN in VASP, lined up by the atoms' potentials in each slab's middle, and followed to the interface along any field there.", "check_against_measurements": {"summary": "The barriers were compared with published measurements on 249 pairs, whatever face was measured and with a pair's two barriers related by its measured gap, and were 0.45 eV off for electrons and 0.53 for holes (root mean square), with the largest misses on wide gaps. Their differences between two substrates under one metal beat predicting none, though for electrons only narrowly without the gaps of over 5 eV, but those between two metals on one substrate didn't: they were 0.44 eV off against 0.38, though 70% of those measured at 0.2 eV or more had the right sign. The works were compared with those of 62 pairs, mostly from liquid drops on ceramics or glass and then raised by 28% (the median by which the solid metals' calculated surface energies exceed their liquids' measured surface tensions), and were 0.76 J/m² too high on average, most of all on nitrides, SiC and diamond, and their differences were worse than predicting none (1.04 against 0.54 J/m²). The dipole is unchecked. Where two metals' barriers were calculated to differ by 0.65 eV or more, the measured difference was typically a third of that, so a ranking of metals is the calculation's, and may not hold in real contacts. The 25 electron barriers that were calculated at 0.6 eV or less, with 1.5 eV or more for holes, were 0.5 eV too low on average. About a fifth of the library was added after this comparison: most of its magnets, ordered alloys and semimetals, every crystal of over 24 atoms, and those with Pr, Nd or a noble gas. Eleven electron barriers with those metals, seven of them Cr's, were then 0.77 eV off, or 0.43 without Cr on BN, which was 2.2 eV too low. Three more were stopped unfinished.", "properties": {"electron barrier": {"bar": "missed, with an error in a change of substrate of 0.63 eV, against a bar of 0.40 and 1.31 for predicting no change", "least_change_taken_as_resolved": "0.65 eV"}, "hole barrier": {"bar": "missed, with an error in a change of substrate of 0.80 eV, against a bar of 0.40 and 1.71 for predicting no change", "least_change_taken_as_resolved": "0.8 eV"}}, "failed": {"a barrier's change between two metals on one substrate": "an error of 0.44 eV, against a bar of 0.40 and 0.38 for predicting no change", "work of separation": "an error in a change of 1.04 J/m², against a bar of 0.45 and 0.54 for predicting no change"}}, "known_limit": "Against measurements of liquid metals on crystals with a gap, this method's works of separation did worse than predicting no change. They are those of ideal, clean faces, and can be many times the measured ones, above all on diamond, SiC and nitrides.", "warnings": ["Nothing tests how far the two crystals would react in time, or whether this interface could be grown. Other faces, endings or oxygen contents can give very different values."], "caution": "Some of these results are doubtful; see the notes after them.", "substrate": {"formula": "Mg3Nb6O11", "space_group": "P-3m1", "lattice_lengths_A": [6.031, 6.031, 7.445], "face": "(11-20)", "cells_in_the_ending": 1, "outer_planes_before_relaxing": "Nb₂O₃, Mg₃Nb₂O₅ at 1.6 Å (the cut goes through a plane of Nb₄O₆, and leaves it partly filled, with Nb₂O₃)", "on_the_relaxed_bare_face": "each element's outermost atom lies at a depth of 0.0 Å for O, 0.3 Å for Nb and 1.3 Å for Mg", "hse06_gap_eV": 1.18, "r2scan_rvv10_gap_without_spin_orbit_coupling_eV": 0.48, "spin_orbit_coupling_included": true, "bare_ionisation_energy_eV": 4.0, "bare_electron_affinity_eV": 2.81}, "film": {"formula": "NiSb2", "space_group": "Pnnm", "lattice_lengths_A": [5.172, 6.294, 3.848], "face": "(010)", "cells_in_the_ending": 1, "outer_planes_before_relaxing": "Sb, Ni at 0.9 Å, Sb at 1.8 Å", "on_the_relaxed_bare_face": "each element's outermost atom lies at a depth of 0.0 Å for Sb and 1.1 Å for Ni", "note": "The lattice lengths are the unstrained crystal's, and the bare levels the strained film's.", "bare_work_function_eV": 4.82}, "fit": "4 cells of NiSb₂(010) on 1 of Mg₃Nb₆O₁₁(11-20), with [001] along [0001], in 77.8 Å² and 208 atoms; the film is strained by +1.0% and −3.3% in the plane and +0.9% along its normal", "values": {"electron_barrier_eV": 0.51, "hole_barrier_eV": 0.67, "work_of_separation_J_per_m2": 1.1, "shortest_distance_across_A": 2.64, "interface_dipole_eV": 1.49}, "standard_errors": {}, "definitions": {"electron_barrier_eV": "The substrate's conduction edge less the Fermi level.", "hole_barrier_eV": "The Fermi level less the substrate's valence edge.", "work_of_separation_J_per_m2": "The energy to part the interface into two relaxed slabs, with the film still strained.", "shortest_distance_across_A": "The shortest distance between an atom of the substrate and one of the film.", "interface_dipole_eV": "How far joining raises the film's levels against the substrate's, from where a common vacuum level puts them."}, "search": ["the learned potential PET-MAD, with D3's dispersion, relaxed 32 placings of 2 pairs of endings, and has a work of separation of 1.20 J/m² for this one", "Mg₃Nb₆O₁₁ ends, before relaxing and in one cell of its face, in Nb₂O₃, Mg₃Nb₂O₅ at 1.6 Å (the cut goes through a plane of Nb₄O₆, and leaves it partly filled, with Nb₂O₃)", "NiSb₂ ends, before relaxing and in one cell of its face, in Sb, Ni at 0.9 Å, Sb at 1.8 Å"], "other_endings": ["in the same DFT with Mg₃Nb₆O₁₁ ending in Nb₂O₃, Mg₃Nb₂O₅ at 1.5 Å, Nb₄O₆ at 3.0 Å (the cut goes through a plane of Nb₄O₆, and leaves it partly filled, with Nb₂O₃), which ranks 0.03 J/m² behind: electron barrier 0.51 eV, hole barrier 0.67 eV, dipole +1.40 eV and work of separation 1.28 J/m², with a bare ionisation energy of 4.09 eV for Mg₃Nb₆O₁₁ and Sb–O nearest across (its joined cell's furthest atom, of Sb, moved 1.82 Å; less sure, for a field in a slab, states deep in a bare slab's gap and a rearranged joined cell)"], "bonding": "shortest distance across 2.64 Å (Sb–O, the film's atom first); contacts within 1.17 times their covalent radii and 0.7 Å of both atoms' shortest: Ni–Nb 2.6 per nm² at 2.65–3.26 Å, Sb–Nb 11.6 per nm² at 2.80–3.27 Å, Sb–Mg 2.6 per nm² at 3.06–3.27 Å", "structure": {"cell_A": [[7.445, 0.0, 0.0], [0.0, 10.446, 0.0], [0.0, 0.0, 50.4]], "symbols": "Nb O O O Nb Mg Mg Mg Nb Nb O O O O O Nb Nb O O O O O O Nb Nb Mg Mg Mg Nb Nb O O O O O Nb Nb O O O O O O Nb Nb Mg Mg Mg Nb Nb O O O O O Nb Nb O O O O O O Nb Nb Mg Mg Mg Nb Nb O O O O O Nb Nb O O O O O O Nb Nb Mg Mg Mg Nb Nb O O O O O Nb Nb O O O O O O Nb Nb Mg Mg Mg Nb Nb O O O O O Nb Nb O O O O O O Nb Nb Mg Mg Mg Nb Nb O O O O O Nb Nb O O O O O O Nb Nb Mg Mg Mg Nb Nb O O O O O Nb O O O Nb Sb Ni Sb Sb Ni Sb Sb Ni Sb Sb Ni Sb Sb Ni Sb Sb Ni Sb Sb Ni Sb Sb Ni Sb Sb Ni Sb Sb Ni Sb Sb Ni Sb Sb Ni Sb Sb Ni Sb Sb Ni Sb Sb Ni Sb Sb Ni Sb", "substrate_atoms": 160, "positions_from_the_learned_potential_A": [[2.56, 0.9, 7.08], [1.52, 9.88, 6.68], [3.36, 2.79, 6.65], [5.85, 6.06, 6.87], [4.48, 4.55, 7.08], [7.36, 5.34, 8.16], [6.63, 1.85, 8.33], [0.65, 8.72, 8.05], [2.54, 3.37, 8.48], [5.04, 6.98, 8.39], [1.06, 1.83, 8.06], [6.13, 8.72, 8.3], [3.89, 0.14, 8.24], [6.06, 3.67, 8.08], [1.22, 6.82, 8.18], [2.54, 6.09, 9.4], [4.82, 4.48, 9.69], [6.18, 6.08, 9.71], [1.14, 4.41, 9.49], [3.72, 2.65, 9.89], [3.63, 7.9, 9.61], [1.29, 9.65, 9.79], [6.15, 0.84, 9.86], [4.88, 9.64, 9.79], [2.51, 0.84, 9.79], [0.0, 10.44, 11.24], [6.96, 7.01, 11.29], [0.56, 3.52, 11.24], [2.59, 8.85, 11.22], [4.86, 1.6, 11.3], [1.47, 6.94, 11.16], [6.06, 3.48, 11.22], [3.67, 5.28, 11.23], [6.17, 8.82, 11.24], [1.28, 1.66, 11.23], [2.58, 0.81, 12.64], [4.86, 9.64, 12.64], [6.16, 0.82, 12.65], [1.28, 9.63, 12.65], [3.72, 7.83, 12.75], [3.72, 2.61, 12.75], [1.28, 4.41, 12.84], [6.16, 6.04, 12.84], [4.86, 4.42, 12.86], [2.58, 6.03, 12.86], [0.0, 5.22, 14.26], [6.88, 1.74, 14.26], [0.57, 8.71, 14.26], [2.58, 3.61, 14.26], [4.86, 6.84, 14.26], [1.39, 1.74, 14.26], [6.05, 8.71, 14.26], [3.72, 0.0, 14.26], [6.16, 3.59, 14.26], [1.28, 6.85, 14.26], [2.58, 6.03, 15.65], [4.86, 4.42, 15.65], [6.16, 6.04, 15.67], [1.28, 4.41, 15.67], [3.72, 2.61, 15.76], [3.72, 7.83, 15.76], [1.28, 9.63, 15.86], [6.16, 0.82, 15.86], [4.86, 9.64, 15.87], [2.58, 0.81, 15.87], [0.0, 0.0, 17.27], [6.88, 6.96, 17.27], [0.57, 3.48, 17.27], [2.58, 8.83, 17.27], [4.86, 1.61, 17.27], [1.39, 6.96, 17.27], [6.05, 3.48, 17.27], [3.72, 5.22, 17.27], [6.16, 8.82, 17.27], [1.28, 1.63, 17.27], [2.58, 0.81, 18.67], [4.86, 9.64, 18.67], [6.16, 0.82, 18.68], [1.28, 9.63, 18.68], [3.72, 7.83, 18.78], [3.72, 2.61, 18.78], [1.28, 4.41, 18.87], [6.16, 6.04, 18.87], [4.86, 4.42, 18.89], [2.58, 6.03, 18.89], [0.0, 5.22, 20.29], [6.88, 1.74, 20.29], [0.57, 8.71, 20.29], [2.58, 3.61, 20.29], [4.86, 6.84, 20.29], [1.39, 1.74, 20.29], [6.05, 8.71, 20.29], [3.72, 0.0, 20.29], [6.16, 3.59, 20.29], [1.28, 6.85, 20.29], [2.58, 6.03, 21.68], [4.86, 4.42, 21.68], [6.16, 6.04, 21.7], [1.28, 4.41, 21.7], [3.72, 2.61, 21.79], [3.72, 7.83, 21.79], [1.28, 9.63, 21.89], [6.16, 0.82, 21.89], [4.86, 9.64, 21.9], [2.58, 0.81, 21.9], [0.0, 0.0, 23.3], [6.88, 6.96, 23.3], [0.57, 3.48, 23.3], [2.58, 8.83, 23.3], [4.86, 1.61, 23.3], [1.39, 6.96, 23.3], [6.05, 3.48, 23.3], [3.72, 5.22, 23.3], [6.16, 8.82, 23.3], [1.28, 1.63, 23.3], [2.58, 0.81, 24.7], [4.86, 9.64, 24.7], [6.16, 0.82, 24.71], [1.28, 9.63, 24.71], [3.72, 7.83, 24.81], [3.72, 2.61, 24.81], [1.28, 4.41, 24.91], [6.16, 6.04, 24.91], [4.86, 4.42, 24.92], [2.58, 6.03, 24.92], [7.44, 5.22, 26.31], [6.88, 1.75, 26.39], [0.56, 8.71, 26.31], [2.58, 3.62, 26.32], [4.87, 6.82, 26.32], [1.42, 1.74, 26.26], [6.03, 8.71, 26.31], [3.67, 0.04, 26.35], [6.16, 3.6, 26.3], [1.26, 6.86, 26.28], [2.57, 6.04, 27.69], [4.85, 4.4, 27.75], [6.16, 6.02, 27.76], [1.28, 4.43, 27.7], [3.69, 2.63, 27.89], [3.64, 7.86, 27.72], [1.24, 9.6, 27.95], [5.99, 0.82, 27.92], [4.79, 9.63, 27.9], [2.48, 0.92, 28.01], [7.39, 0.0, 29.18], [6.89, 6.93, 29.38], [0.48, 3.48, 29.3], [2.63, 8.84, 29.3], [4.89, 1.66, 29.5], [1.43, 6.93, 29.38], [5.98, 3.34, 29.19], [3.76, 5.24, 29.25], [6.12, 8.73, 29.23], [0.96, 1.69, 28.9], [4.92, 9.25, 30.87], [6.08, 0.45, 30.56], [3.64, 7.71, 30.55], [1.41, 4.48, 30.69], [2.63, 5.79, 30.75], [7.33, 4.43, 43.75], [1.75, 3.19, 42.6], [7.34, 1.57, 42.06], [1.75, 4.36, 40.47], [7.34, 0.61, 39.61], [1.75, 2.1, 38.72], [7.35, 4.64, 37.39], [1.78, 3.21, 36.44], [7.32, 1.79, 35.57], [1.71, 4.16, 34.01], [7.33, 0.66, 33.41], [2.59, 0.64, 31.04], [7.33, 9.65, 43.75], [1.75, 8.42, 42.6], [7.34, 6.79, 42.06], [1.75, 9.59, 40.47], [7.34, 5.84, 39.61], [1.75, 7.32, 38.72], [7.31, 9.96, 37.33], [1.77, 8.48, 36.48], [7.36, 6.94, 35.73], [1.78, 9.69, 34.24], [7.28, 5.72, 33.64], [1.47, 7.31, 32.78], [3.61, 4.43, 43.75], [5.47, 3.19, 42.6], [3.62, 1.57, 42.06], [5.48, 4.36, 40.47], [3.61, 0.61, 39.61], [5.48, 2.1, 38.72], [3.59, 4.74, 37.33], [5.44, 3.21, 36.49], [3.63, 1.73, 35.47], [5.34, 4.33, 34.22], [3.76, 0.48, 33.3], [5.47, 2.14, 32.45], [3.61, 9.65, 43.75], [5.47, 8.42, 42.6], [3.62, 6.79, 42.06], [5.48, 9.59, 40.47], [3.61, 5.84, 39.61], [5.48, 7.32, 38.72], [3.65, 9.96, 37.32], [5.47, 8.45, 36.37], [3.58, 6.97, 35.52], [5.56, 9.34, 33.86], [3.49, 5.8, 33.27], [5.61, 6.62, 32.08]], "relaxed_positions_A": [[2.56, 0.9, 7.08], [1.52, 9.88, 6.68], [3.36, 2.79, 6.65], [5.85, 6.06, 6.87], [4.48, 4.55, 7.08], [7.36, 5.34, 8.16], [6.63, 1.85, 8.33], [0.65, 8.72, 8.05], [2.54, 3.37, 8.48], [5.04, 6.98, 8.39], [1.06, 1.83, 8.06], [6.13, 8.72, 8.3], [3.89, 0.14, 8.24], [6.06, 3.67, 8.08], [1.22, 6.82, 8.18], [2.54, 6.09, 9.4], [4.82, 4.48, 9.69], [6.18, 6.08, 9.71], [1.14, 4.41, 9.49], [3.72, 2.65, 9.89], [3.63, 7.9, 9.61], [1.29, 9.65, 9.79], [6.15, 0.84, 9.86], [4.88, 9.64, 9.79], [2.51, 0.84, 9.79], [0.0, 10.44, 11.24], [6.96, 7.01, 11.29], [0.56, 3.52, 11.24], [2.59, 8.85, 11.22], [4.86, 1.6, 11.3], [1.47, 6.94, 11.16], [6.06, 3.48, 11.22], [3.67, 5.28, 11.23], [6.17, 8.82, 11.24], [1.28, 1.66, 11.23], [2.58, 0.81, 12.64], [4.86, 9.64, 12.64], [6.16, 0.82, 12.65], [1.28, 9.63, 12.65], [3.72, 7.83, 12.75], [3.72, 2.61, 12.75], [1.28, 4.41, 12.84], [6.16, 6.04, 12.84], [4.86, 4.42, 12.86], [2.58, 6.03, 12.86], [0.0, 5.22, 14.26], [6.88, 1.74, 14.26], [0.57, 8.71, 14.26], [2.58, 3.61, 14.26], [4.86, 6.84, 14.26], [1.39, 1.74, 14.26], [6.05, 8.71, 14.26], [3.72, 0.0, 14.26], [6.16, 3.59, 14.26], [1.28, 6.85, 14.26], [2.58, 6.03, 15.65], [4.86, 4.42, 15.65], [6.16, 6.04, 15.67], [1.28, 4.41, 15.67], [3.72, 2.61, 15.76], [3.72, 7.83, 15.76], [1.28, 9.63, 15.86], [6.16, 0.82, 15.86], [4.86, 9.64, 15.87], [2.58, 0.81, 15.87], [0.0, 0.0, 17.27], [6.88, 6.96, 17.27], [0.57, 3.48, 17.27], [2.58, 8.83, 17.27], [4.86, 1.61, 17.27], [1.39, 6.96, 17.27], [6.05, 3.48, 17.27], [3.72, 5.22, 17.27], [6.16, 8.82, 17.27], [1.28, 1.63, 17.27], [2.58, 0.81, 18.67], [4.86, 9.64, 18.67], [6.16, 0.82, 18.68], [1.28, 9.63, 18.68], [3.72, 7.83, 18.78], [3.72, 2.61, 18.78], [1.28, 4.41, 18.87], [6.16, 6.04, 18.87], [4.86, 4.42, 18.89], [2.58, 6.03, 18.89], [0.0, 5.22, 20.29], [6.88, 1.74, 20.29], [0.57, 8.71, 20.29], [2.58, 3.61, 20.29], [4.86, 6.84, 20.29], [1.39, 1.74, 20.29], [6.05, 8.71, 20.29], [3.72, 0.0, 20.29], [6.16, 3.59, 20.29], [1.28, 6.85, 20.29], [2.58, 6.03, 21.68], [4.86, 4.42, 21.68], [6.16, 6.04, 21.7], [1.28, 4.41, 21.7], [3.72, 2.61, 21.79], [3.72, 7.83, 21.79], [1.28, 9.63, 21.89], [6.16, 0.82, 21.89], [4.86, 9.64, 21.9], [2.58, 0.81, 21.9], [0.0, 0.0, 23.3], [6.88, 6.96, 23.3], [0.57, 3.48, 23.3], [2.58, 8.83, 23.3], [4.86, 1.61, 23.3], [1.39, 6.96, 23.3], [6.05, 3.48, 23.3], [3.72, 5.22, 23.3], [6.16, 8.82, 23.3], [1.28, 1.63, 23.3], [2.58, 0.81, 24.7], [4.86, 9.64, 24.7], [6.16, 0.82, 24.71], [1.28, 9.63, 24.71], [3.72, 7.83, 24.81], [3.72, 2.61, 24.81], [1.28, 4.41, 24.91], [6.16, 6.04, 24.91], [4.86, 4.42, 24.92], [2.58, 6.03, 24.92], [7.43, 5.22, 26.31], [6.87, 1.75, 26.38], [0.54, 8.71, 26.3], [2.58, 3.61, 26.32], [4.87, 6.83, 26.32], [1.42, 1.71, 26.28], [6.02, 8.73, 26.34], [3.68, 0.04, 26.35], [6.15, 3.59, 26.31], [1.26, 6.86, 26.28], [2.57, 6.04, 27.68], [4.84, 4.4, 27.76], [6.17, 6.03, 27.76], [1.27, 4.43, 27.7], [3.69, 2.62, 27.86], [3.66, 7.85, 27.75], [1.22, 9.62, 27.92], [6.02, 0.8, 27.93], [4.79, 9.64, 27.93], [2.45, 0.93, 28.01], [7.39, 0.04, 29.23], [6.87, 6.96, 29.36], [0.44, 3.5, 29.29], [2.58, 8.84, 29.28], [4.88, 1.62, 29.47], [1.42, 6.95, 29.31], [5.96, 3.3, 29.19], [3.76, 5.26, 29.26], [6.12, 8.76, 29.24], [0.99, 1.71, 28.93], [4.91, 9.36, 30.81], [6.17, 0.53, 30.68], [3.6, 7.78, 30.58], [1.38, 4.49, 30.67], [2.56, 5.84, 30.72], [6.98, 4.37, 43.76], [1.4, 3.13, 42.61], [6.99, 1.51, 42.07], [1.4, 4.31, 40.47], [6.98, 0.55, 39.61], [1.4, 2.04, 38.73], [7.03, 4.58, 37.41], [1.44, 3.12, 36.42], [6.95, 1.75, 35.51], [1.47, 4.19, 34.07], [6.61, 0.49, 33.38], [2.63, 0.6, 31.0], [6.98, 9.6, 43.76], [1.4, 8.36, 42.61], [6.99, 6.73, 42.07], [1.4, 9.53, 40.47], [6.98, 5.78, 39.61], [1.4, 7.26, 38.73], [6.95, 9.95, 37.3], [1.41, 8.48, 36.48], [7.07, 6.88, 35.77], [1.35, 9.72, 34.19], [7.07, 5.73, 33.67], [1.22, 7.33, 32.67], [3.26, 4.37, 43.76], [5.12, 3.13, 42.61], [3.26, 1.51, 42.07], [5.12, 4.31, 40.47], [3.26, 0.55, 39.61], [5.12, 2.04, 38.73], [3.21, 4.68, 37.33], [5.1, 3.19, 36.5], [3.32, 1.68, 35.53], [5.08, 4.42, 34.3], [3.55, 0.44, 33.34], [5.08, 2.28, 32.46], [3.26, 9.6, 43.76], [5.12, 8.36, 42.61], [3.26, 6.73, 42.07], [5.12, 9.53, 40.47], [3.26, 5.78, 39.61], [5.12, 7.26, 38.73], [3.32, 9.9, 37.33], [5.14, 8.35, 36.44], [3.2, 6.95, 35.56], [5.11, 9.04, 33.92], [3.24, 5.87, 33.28], [5.45, 6.59, 32.05]], "largest_force_eV_per_A": 0.089}, "notes_on_the_results": {"warnings": ["The slab of Mg₃Nb₆O₁₁ carries a field, by which its levels are put 0.20 eV higher at the interface than in its middle. The values are less sure for that.", "Alone, the slab of Mg₃Nb₆O₁₁ has states deep in its gap, as a face that isn't fully reconstructed does. Its bare levels, the dipole and the work may therefore be far from a real surface's, and so may the line-up where the crystals hardly bond.", "The joined cell has rearranged, moving an atom of Sb in NiSb₂ by 2.3 Å, and another search could end elsewhere.", "Alone, the slab of Mg₃Nb₆O₁₁ has rearranged, moving an atom of O by 1.5 Å. Its bare levels are that slab's, and the work is measured against it."]}, "run_times": ["structure search with the learned potential PET-MAD and D3 (208 atoms): 631 s on 16 vCPUs (AMD EPYC).", "r²SCAN+rVV10 potentials and edges of a bulk crystal in our DFT code (20 atoms): 6 s on 16 vCPUs (AMD EPYC).", "HSE06 band edges of a bulk crystal in our DFT code (20 atoms): 12 s on 16 vCPUs (AMD EPYC).", "r²SCAN+rVV10 relaxation of a slab in our DFT code, 5 runs (48 to 208 atoms): 88 to 1,621 s each on 16 vCPUs (AMD EPYC, Intel Xeon).", "r²SCAN+rVV10 single point of a slab in our DFT code, 2 runs (208 atoms): 297 to 352 s each on 60 vCPUs (Intel Xeon).", "r²SCAN+rVV10 single point of a slab in our DFT code, 3 runs (48 to 160 atoms): 101 to 420 s each on 16 vCPUs (Intel Xeon)."]}